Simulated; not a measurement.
{"formula": "La8Si5Bi", "space_group": "I-4", "property": "plasma frequency and Fermi velocity", "method": {"name": "r²SCAN", "program": "The DFT code and BoltzTraP2 26.3.1", "known_error": "In our tests on 28 metals, its plasma frequencies missed the measured ones by 13% in the median and were mostly too high, most of all in the magnets Fe and FeSn, at 1.7 and 2.6 times the measured."}, "notes": ["BoltzTraP2 interpolated the bands from 192 irreducible k-points. The sums over the Fermi surface are at 300 K, without spin–orbit coupling. The plasma frequency is Drude's, unscreened. All electrons are taken to have one mean free path λ, which isn't calculated. Correlations that make electrons heavier are left out."], "values": {"plasma_frequency_eV": 1.34, "rms_fermi_velocity_1e5_m_per_s": 1.8, "resistivity_times_mean_free_path_1e-16_ohm_m2": 55.2, "lowest_plasma_frequency_eV": 0.91, "highest_plasma_frequency_eV": 1.93, "resistivity_times_mean_free_path_along_best_axis_1e-16_ohm_m2": 29.3, "resistivity_times_mean_free_path_along_worst_axis_1e-16_ohm_m2": 98.9}, "structure": {"cell": {"a": 9.452, "c": 9.412}, "sites": [["La", "8g", 0.0657, 0.3122, 0.9356], ["La", "8g", 0.0694, 0.169, 0.3126], ["Si", "2a", 0, 0, 0], ["Si", "8g", 0.1263, 0.2496, 0.6238], ["Bi", "2c", 0, 0.5, 0.25]], "relaxed_in": "r²SCAN", "starting_structure": "a guess, made by putting other elements into a known structure and scaling its cell"}, "ground_state": {"method": "r²SCAN", "program": "dft", "energy_above_hull_meV_per_atom": 10, "magnetic_order": "none"}, "notes_on_the_results": {"notes": ["The plasma frequency is 0.91 eV in the ab plane and 1.93 along c, with a root mean square of 1.34. On their own k-mesh, these sums have 0.64 states per eV and atom at the Fermi level.", "The resistivity times λ is 98.9 × 10⁻¹⁶ Ω m² in the ab plane and 29.3 along c, with a harmonic mean of 55.2."]}, "run_times": {"this_property": ["r²SCAN single point with band energies, 5 runs (14 atoms, 108 k-points): from 15 s (bands at 32 k-points) to 72 s (bands at 320 k-points) on 16 vCPUs (AMD EPYC), summing to 3.5 min.", "BoltzTraP2, band interpolation and Boltzmann transport, 3 runs (14 atoms, 9 bands): from 2 s (32 irreducible k-points) to 2 s (192 irreducible k-points) on 4 vCPUs (AMD EPYC), summing to 6 s.", "Together these used 57 vCPU-minutes."]}}